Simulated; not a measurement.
{"series": "Thermal ALD from Ir(EtCp)(chd) and N2H4", "what_changes": "the film or its face", "about": "These values are gathered from the members' own records, and the series may have further members that aren't given here. A pair of members is compared in the methods that have both. The methods disagree on it if two put it in opposite orders, each by more than any stated margin, and it's otherwise too close to tell if one is within that margin. Signs are counted likewise. A percentage is null where the mean size is within the margin. Agreement between methods doesn't show that they're right.", "quantities": [{"quantity": "the lowest temperature at which the film grows, limited or not, in K", "methods_and_checks": ["Our own mean-field simulations of thermal ALD on one face of the film, every 25 °C from 50 to 650 °C, with rate constants from plane-wave DFT: rev-vdW-DF2's structures and vibrations, and each functional's single points. Doses are 10 Pa of the precursor for 2 s and 100 Pa of each co-reactant for 10 s. optB88-vdW is close kin to rev-vdW-DF2, and RPBE has no dispersion, which can give a molecule a false barrier to landing. The model has only the film's own surface and buries free carbon only where a quantity says so, so it can miss the decomposition that ends a real window. It assumes that by-products never return, so that an uphill cycle can run, that a dose of Si or B limits itself, and that just one layer of a compound film can react in a cycle, and mixes freely. It also assumes that H and a co-reactant's own species don't crowd the precursor's, though in DFT's layers they do. Many windows rest on that, so a note gives rev-vdW-DF2's value with shared crowding where it differs. Each cycle has its own list of steps, whose choice can change a carbon-bearing precursor's growth hundreds of times, and decide whether there is any. A full layer can jam, since a step's products need their whole size in it, which can give a false lack of growth. Growth can be very sensitive to those sizes: making one residue 7% smaller cut one cycle's a hundredfold, and giving fragments that differ only in H their own sizes, in place of one, moved some onsets by over 200 K, in several functionals alike. Growth counts as the film's where it's near its composition, the precursor doesn't go on depositing with its residues, and no one foreign solid stays favoured, with over one atom a nm² of its foreign elements on the face, through all the doses (in unlimited growth, the precursor's) of the last cycle, or of most of the last ones where they swing. One usually is after some dose, so a real film may be impure. Growth doesn't count as self-limited where a longer dose of the precursor, or of a co-reactant with Al or Zn, was found to raise the deposit steeply, to several layers. All four functionals put every checked deposition from a halide, a carbonyl or RuO4 too far uphill, by about half of its enthalpy's mean size, so a lack of growth, or etching, may be false even where they agree. This model missed our pass mark against published processes (70% of each outcome right, and temperatures within 50 K, better than guessing their median and 75% in order). So did an earlier version, whose cases guided its changes. It ran at its own doses, on flat faces, and is fitted to no case, but wasn't built blind to any. Growth counted, self-limited or not, at any temperature that the paper tried, unless one foreign solid stayed favoured. The figures are rev-vdW-DF2's. Its new cases are too few for a pass. Of 6 processes that grew the metal, it grew it in 3, but all of those are just old cases with one more dose. In 6 that grew an oxide or a nitride, it grew no metal, but nothing else either. For 7 precursors, its temperatures of decomposition were a mean 219 K from the published ones (42% of the absolute temperature; +162 K with its sign), or 120 K (23%; +40 K) if their carbon can become graphite, against 85 K for guessing their median. Many of the published ones are only upper bounds, and one is disputed. On the old cases, which are no test of the changes, it grew the metal in 19 of the 24 that did (RPBE in 4, and rev-vdW-DF2 in 2 if every adsorbate crowds every other), and wrongly in 3 of the 11 that didn't. It was off by 78 K (16%; +58 K) in 18 lowest reported temperatures of growth, against 47 K for guessing, and by 267 K (50%; +255 K) in 8 of decomposition, or 126 K (24%; +37 K) with graphite, against 86 K. Temperatures outside 50 to 650 °C count as those ends, and without graphite 9 of the 15 precursors didn't decompose below 650 °C. Most of the processes that grew the metal burn the ligands of Ru, Rh or Ir, and none confirms the model's growth from a chloride, or of a silicide or an aluminide. The model also missed our pass mark on published processes for Co, Cu, Ni, Pt, W and four nitrides, with no silicide or aluminide among them. They were listed beforehand, but the model was then changed after runs on closely related cycles, and a few weren't calculated. In rev-vdW-DF2 it grew the metal in 13 of 15 that did (7 if every adsorbate crowds every other, and 4 in RPBE), though two of those were only a Cu precursor's own decomposition. The count stayed at 13 until more of nitrogen's steps were added, which made it 14, but that came after these results had been seen, so the gain is no test. It grew the metal in just 2 of 12 more that had been set aside as poorer tests. It grew a conducting nitride in 2 of 10 that did, and only from 450 °C. Of 28 that gave an oxide, another nitride or nothing, it wrongly grew the conductor in 11 (4 with that crowding), and nothing in 14. With O₂ or O₃ as the only co-reactant, all 12 processes of Co, Cu, Ni and W really gave oxides, but it gave the metal in 7. It was off by a mean 122 K (23% of the absolute temperature; +89 K with its sign) in 11 lowest reported temperatures of growth, most of all on the nitrides, against 79 K for guessing their median. In 11 temperatures of decomposition, many only bounds and none on Cu or Ni, it was off by 264 K (51%; +264 K), or 135 K (26%; +84 K) with graphite, against 66 K. Those figures count as 650 °C the 2 that didn't grow below that, and the 7 that didn't decompose (1 with graphite)."], "members": [{"member": "Ir(100)", "note": "None up to 923 K in RPBE. With shared crowding, 698 K. The cycles already deposit from 573 K in optB88-vdW (solid C), and only the favouring of that solid keeps this from counting. How much of it would form wasn't calculated. At 375 °C rev-vdW-DF2 favours solid C after Ir(EtCp)(chd), by 0.78 eV an atom. The model keeps such atoms on top, for another dose to remove, so a real film may be less pure, or that solid. The precursor's carbon has no sink in the model's main runs, so any that stays shuts the face, and limits the growth by assumption. A lack of deposition by the precursor alone, or a window's upper end, is therefore no sign that it's stable. In the other limit, if its carbon can also become graphite with no barrier, which may be too easy, the precursor alone first goes on depositing at 300 °C in rev-vdW-DF2. Only bare C atoms and chains become graphite, so any other fragments can jam the face, and delay that by over 100 K. At 325 °C in r²SCAN+rVV10; 300 to 325 °C in optB88-vdW the cycles don't settle, but swing, and their mean is given. Such swings need the model's uniform layer, and may not be real.", "rev-vdW-DF2": 598.0, "r²SCAN+rVV10": 623.0, "optB88-vdW": 598.0}, {"member": "Ir(111)", "note": "None up to 923 K in RPBE. With shared crowding, 823 K. The cycles already deposit from 598 K in rev-vdW-DF2 (solid C), 648 K in r²SCAN+rVV10 (solid C) and 598 K in optB88-vdW (solid C), and only the favouring of that solid keeps this from counting. How much of it would form wasn't calculated. At 375 °C rev-vdW-DF2 favours solid C after Ir(EtCp)(chd), by 0.67 eV an atom. The model keeps such atoms on top, for another dose to remove, so a real film may be less pure, or that solid. The precursor's carbon has no sink in the model's main runs, so any that stays shuts the face, and limits the growth by assumption. A lack of deposition by the precursor alone, or a window's upper end, is therefore no sign that it's stable. In the other limit, if its carbon can also become graphite with no barrier, which may be too easy, the precursor alone first goes on depositing at 350 °C in rev-vdW-DF2. Only bare C atoms and chains become graphite, so any other fragments can jam the face, and delay that by over 100 K. Near or below the simulated amounts of NH*, DFT's layers rebuild the face or react, so their saturation is unsure, and a real face may go on reacting.", "rev-vdW-DF2": 623.0, "r²SCAN+rVV10": 673.0, "optB88-vdW": 648.0}, {"member": "Ir(211)", "note": "With shared crowding, none. The cycles already deposit from 323 K in rev-vdW-DF2 (solid C), 648 K in r²SCAN+rVV10 (solid C) and 323 K in optB88-vdW (solid C), and only the favouring of that solid keeps this from counting. How much of it would form wasn't calculated. At 400 °C rev-vdW-DF2 favours solid C after Ir(EtCp)(chd), by 0.82 eV an atom. The model keeps such atoms on top, for another dose to remove, so a real film may be less pure, or that solid. At 525 to 575 °C in rev-vdW-DF2 the deposit rises in step with the precursor's dose, though the precursor alone deposits almost nothing. That run has only the shared steps, and may crowd the precursor's own O, N or Si differently, so either result may be false. In the model all sites are alike, and each fragment and top has the best place that was found, so on this face every site can act as the step's edge, and the terraces have no paths of their own. As the precursor lands, a ligand already lets go of much of its hold on the metal, so its binding includes that, and its first barriers aren't those of the whole molecule. Whether a search finds such a form is partly chance, and can make similar precursors' binding differ by over 2 eV. The precursor's carbon has no sink in the model's main runs, so any that stays shuts the face, and limits the growth by assumption. A lack of deposition by the precursor alone, or a window's upper end, is therefore no sign that it's stable. In the other limit, if its carbon can also become graphite with no barrier, which may be too easy, the precursor alone first goes on depositing at 50 °C in rev-vdW-DF2. Only bare C atoms and chains become graphite, so any other fragments can jam the face, and delay that by over 100 K. Growth counts as self-limited at 200 to 500 °C in rev-vdW-DF2; 150 to 400 °C in optB88-vdW; 325 to 350 and 475 to 650 °C in RPBE, though it's unlimited at a lower temperature. Only thresholds tell the two apart, so it may still rise in step with the dose.", "rev-vdW-DF2": 648.0, "r²SCAN+rVV10": 673.0, "optB88-vdW": 673.0, "RPBE": 398.0}], "agreement": {"margin": 25.0, "all methods but RPBE": {"on_each_member's_sign": {"agree": 3, "disagree": 0}, "on_each_pair's_order": {"agree": 1, "disagree": 0, "too_close_to_tell": 2}}, "all methods": {"on_each_member's_sign": {"agree": 3, "disagree": 0}, "on_each_pair's_order": {"agree": 1, "disagree": 0, "too_close_to_tell": 2}}, "r²SCAN+rVV10 against rev-vdW-DF2": {"on_each_member's_sign": {"agree": 3, "disagree": 0}, "on_each_pair's_order": {"agree": 1, "disagree": 0, "too_close_to_tell": 2}, "mean_difference": 33.3, "mean_absolute_difference_as_percent_of_the_mean_size": 5.4, "mean_absolute_difference_in_changes_between_members_as_percent_of_their_mean_size": 50.0}, "optB88-vdW against rev-vdW-DF2": {"on_each_member's_sign": {"agree": 3, "disagree": 0}, "on_each_pair's_order": {"agree": 1, "disagree": 0, "too_close_to_tell": 2}, "mean_difference": 16.7, "mean_absolute_difference_as_percent_of_the_mean_size": 2.7, "mean_absolute_difference_in_changes_between_members_as_percent_of_their_mean_size": 50.0}}}, {"quantity": "the lowest temperature at which one dose of the precursor by itself leaves a C atom a nm² in broken ligands, in K", "methods_and_checks": ["Our own mean-field simulations of thermal ALD on one face of the film, every 25 °C from 50 to 650 °C, with rate constants from plane-wave DFT: rev-vdW-DF2's structures and vibrations, and each functional's single points. Doses are 10 Pa of the precursor for 2 s and 100 Pa of each co-reactant for 10 s. optB88-vdW is close kin to rev-vdW-DF2, and RPBE has no dispersion, which can give a molecule a false barrier to landing. The model has only the film's own surface and buries free carbon only where a quantity says so, so it can miss the decomposition that ends a real window. It assumes that by-products never return, so that an uphill cycle can run, that a dose of Si or B limits itself, and that just one layer of a compound film can react in a cycle, and mixes freely. It also assumes that H and a co-reactant's own species don't crowd the precursor's, though in DFT's layers they do. Many windows rest on that, so a note gives rev-vdW-DF2's value with shared crowding where it differs. Each cycle has its own list of steps, whose choice can change a carbon-bearing precursor's growth hundreds of times, and decide whether there is any. A full layer can jam, since a step's products need their whole size in it, which can give a false lack of growth. Growth can be very sensitive to those sizes: making one residue 7% smaller cut one cycle's a hundredfold, and giving fragments that differ only in H their own sizes, in place of one, moved some onsets by over 200 K, in several functionals alike. Growth counts as the film's where it's near its composition, the precursor doesn't go on depositing with its residues, and no one foreign solid stays favoured, with over one atom a nm² of its foreign elements on the face, through all the doses (in unlimited growth, the precursor's) of the last cycle, or of most of the last ones where they swing. One usually is after some dose, so a real film may be impure. Growth doesn't count as self-limited where a longer dose of the precursor, or of a co-reactant with Al or Zn, was found to raise the deposit steeply, to several layers. All four functionals put every checked deposition from a halide, a carbonyl or RuO4 too far uphill, by about half of its enthalpy's mean size, so a lack of growth, or etching, may be false even where they agree. This model missed our pass mark against published processes (70% of each outcome right, and temperatures within 50 K, better than guessing their median and 75% in order). So did an earlier version, whose cases guided its changes. It ran at its own doses, on flat faces, and is fitted to no case, but wasn't built blind to any. Growth counted, self-limited or not, at any temperature that the paper tried, unless one foreign solid stayed favoured. The figures are rev-vdW-DF2's. Its new cases are too few for a pass. Of 6 processes that grew the metal, it grew it in 3, but all of those are just old cases with one more dose. In 6 that grew an oxide or a nitride, it grew no metal, but nothing else either. For 7 precursors, its temperatures of decomposition were a mean 219 K from the published ones (42% of the absolute temperature; +162 K with its sign), or 120 K (23%; +40 K) if their carbon can become graphite, against 85 K for guessing their median. Many of the published ones are only upper bounds, and one is disputed. On the old cases, which are no test of the changes, it grew the metal in 19 of the 24 that did (RPBE in 4, and rev-vdW-DF2 in 2 if every adsorbate crowds every other), and wrongly in 3 of the 11 that didn't. It was off by 78 K (16%; +58 K) in 18 lowest reported temperatures of growth, against 47 K for guessing, and by 267 K (50%; +255 K) in 8 of decomposition, or 126 K (24%; +37 K) with graphite, against 86 K. Temperatures outside 50 to 650 °C count as those ends, and without graphite 9 of the 15 precursors didn't decompose below 650 °C. Most of the processes that grew the metal burn the ligands of Ru, Rh or Ir, and none confirms the model's growth from a chloride, or of a silicide or an aluminide. The model also missed our pass mark on published processes for Co, Cu, Ni, Pt, W and four nitrides, with no silicide or aluminide among them. They were listed beforehand, but the model was then changed after runs on closely related cycles, and a few weren't calculated. In rev-vdW-DF2 it grew the metal in 13 of 15 that did (7 if every adsorbate crowds every other, and 4 in RPBE), though two of those were only a Cu precursor's own decomposition. The count stayed at 13 until more of nitrogen's steps were added, which made it 14, but that came after these results had been seen, so the gain is no test. It grew the metal in just 2 of 12 more that had been set aside as poorer tests. It grew a conducting nitride in 2 of 10 that did, and only from 450 °C. Of 28 that gave an oxide, another nitride or nothing, it wrongly grew the conductor in 11 (4 with that crowding), and nothing in 14. With O₂ or O₃ as the only co-reactant, all 12 processes of Co, Cu, Ni and W really gave oxides, but it gave the metal in 7. It was off by a mean 122 K (23% of the absolute temperature; +89 K with its sign) in 11 lowest reported temperatures of growth, most of all on the nitrides, against 79 K for guessing their median. In 11 temperatures of decomposition, many only bounds and none on Cu or Ni, it was off by 264 K (51%; +264 K), or 135 K (26%; +84 K) with graphite, against 66 K. Those figures count as 650 °C the 2 that didn't grow below that, and the 7 that didn't decompose (1 with graphite)."], "members": [{"member": "Ir(100)", "note": "None up to 923 K in RPBE. Perhaps lower in rev-vdW-DF2, r²SCAN+rVV10 and optB88-vdW. The precursor's carbon has no sink in the model's main runs, so any that stays shuts the face, and limits the growth by assumption. A lack of deposition by the precursor alone, or a window's upper end, is therefore no sign that it's stable. In the other limit, if its carbon can also become graphite with no barrier, which may be too easy, the precursor alone first goes on depositing at 300 °C in rev-vdW-DF2. Only bare C atoms and chains become graphite, so any other fragments can jam the face, and delay that by over 100 K.", "rev-vdW-DF2": 323.0, "r²SCAN+rVV10": 323.0, "optB88-vdW": 323.0}, {"member": "Ir(111)", "note": "None up to 923 K in RPBE. Perhaps lower in rev-vdW-DF2, r²SCAN+rVV10 and optB88-vdW. The precursor's carbon has no sink in the model's main runs, so any that stays shuts the face, and limits the growth by assumption. A lack of deposition by the precursor alone, or a window's upper end, is therefore no sign that it's stable. In the other limit, if its carbon can also become graphite with no barrier, which may be too easy, the precursor alone first goes on depositing at 350 °C in rev-vdW-DF2. Only bare C atoms and chains become graphite, so any other fragments can jam the face, and delay that by over 100 K.", "rev-vdW-DF2": 323.0, "r²SCAN+rVV10": 323.0, "optB88-vdW": 323.0}, {"member": "Ir(211)", "note": "Perhaps lower in rev-vdW-DF2, r²SCAN+rVV10, optB88-vdW and RPBE. At 525 to 575 °C in rev-vdW-DF2 the deposit rises in step with the precursor's dose, though the precursor alone deposits almost nothing. That run has only the shared steps, and may crowd the precursor's own O, N or Si differently, so either result may be false. In the model all sites are alike, and each fragment and top has the best place that was found, so on this face every site can act as the step's edge, and the terraces have no paths of their own. As the precursor lands, a ligand already lets go of much of its hold on the metal, so its binding includes that, and its first barriers aren't those of the whole molecule. Whether a search finds such a form is partly chance, and can make similar precursors' binding differ by over 2 eV. The precursor's carbon has no sink in the model's main runs, so any that stays shuts the face, and limits the growth by assumption. A lack of deposition by the precursor alone, or a window's upper end, is therefore no sign that it's stable. In the other limit, if its carbon can also become graphite with no barrier, which may be too easy, the precursor alone first goes on depositing at 50 °C in rev-vdW-DF2. Only bare C atoms and chains become graphite, so any other fragments can jam the face, and delay that by over 100 K.", "rev-vdW-DF2": 323.0, "r²SCAN+rVV10": 323.0, "optB88-vdW": 323.0, "RPBE": 323.0}], "agreement": {"margin": 25.0, "all methods but RPBE": {"on_each_member's_sign": {"agree": 3, "disagree": 0}, "on_each_pair's_order": {"agree": 0, "disagree": 0, "too_close_to_tell": 3}}, "all methods": {"on_each_member's_sign": {"agree": 3, "disagree": 0}, "on_each_pair's_order": {"agree": 0, "disagree": 0, "too_close_to_tell": 3}}, "r²SCAN+rVV10 against rev-vdW-DF2": {"on_each_member's_sign": {"agree": 3, "disagree": 0}, "on_each_pair's_order": {"agree": 0, "disagree": 0, "too_close_to_tell": 3}, "mean_difference": 0.0, "mean_absolute_difference_as_percent_of_the_mean_size": 0.0, "mean_absolute_difference_in_changes_between_members_as_percent_of_their_mean_size": null}, "optB88-vdW against rev-vdW-DF2": {"on_each_member's_sign": {"agree": 3, "disagree": 0}, "on_each_pair's_order": {"agree": 0, "disagree": 0, "too_close_to_tell": 3}, "mean_difference": 0.0, "mean_absolute_difference_as_percent_of_the_mean_size": 0.0, "mean_absolute_difference_in_changes_between_members_as_percent_of_their_mean_size": null}}}, {"quantity": "the lowest temperature at which the precursor by itself goes on depositing if its carbon can also become graphite with no barrier, in K", "methods_and_checks": ["Our own mean-field simulations of thermal ALD on one face of the film, every 25 °C from 50 to 650 °C, with rate constants from plane-wave DFT: rev-vdW-DF2's structures and vibrations, and each functional's single points. Doses are 10 Pa of the precursor for 2 s and 100 Pa of each co-reactant for 10 s. optB88-vdW is close kin to rev-vdW-DF2, and RPBE has no dispersion, which can give a molecule a false barrier to landing. The model has only the film's own surface and buries free carbon only where a quantity says so, so it can miss the decomposition that ends a real window. It assumes that by-products never return, so that an uphill cycle can run, that a dose of Si or B limits itself, and that just one layer of a compound film can react in a cycle, and mixes freely. It also assumes that H and a co-reactant's own species don't crowd the precursor's, though in DFT's layers they do. Many windows rest on that, so a note gives rev-vdW-DF2's value with shared crowding where it differs. Each cycle has its own list of steps, whose choice can change a carbon-bearing precursor's growth hundreds of times, and decide whether there is any. A full layer can jam, since a step's products need their whole size in it, which can give a false lack of growth. Growth can be very sensitive to those sizes: making one residue 7% smaller cut one cycle's a hundredfold, and giving fragments that differ only in H their own sizes, in place of one, moved some onsets by over 200 K, in several functionals alike. Growth counts as the film's where it's near its composition, the precursor doesn't go on depositing with its residues, and no one foreign solid stays favoured, with over one atom a nm² of its foreign elements on the face, through all the doses (in unlimited growth, the precursor's) of the last cycle, or of most of the last ones where they swing. One usually is after some dose, so a real film may be impure. Growth doesn't count as self-limited where a longer dose of the precursor, or of a co-reactant with Al or Zn, was found to raise the deposit steeply, to several layers. All four functionals put every checked deposition from a halide, a carbonyl or RuO4 too far uphill, by about half of its enthalpy's mean size, so a lack of growth, or etching, may be false even where they agree. This model missed our pass mark against published processes (70% of each outcome right, and temperatures within 50 K, better than guessing their median and 75% in order). So did an earlier version, whose cases guided its changes. It ran at its own doses, on flat faces, and is fitted to no case, but wasn't built blind to any. Growth counted, self-limited or not, at any temperature that the paper tried, unless one foreign solid stayed favoured. The figures are rev-vdW-DF2's. Its new cases are too few for a pass. Of 6 processes that grew the metal, it grew it in 3, but all of those are just old cases with one more dose. In 6 that grew an oxide or a nitride, it grew no metal, but nothing else either. For 7 precursors, its temperatures of decomposition were a mean 219 K from the published ones (42% of the absolute temperature; +162 K with its sign), or 120 K (23%; +40 K) if their carbon can become graphite, against 85 K for guessing their median. Many of the published ones are only upper bounds, and one is disputed. On the old cases, which are no test of the changes, it grew the metal in 19 of the 24 that did (RPBE in 4, and rev-vdW-DF2 in 2 if every adsorbate crowds every other), and wrongly in 3 of the 11 that didn't. It was off by 78 K (16%; +58 K) in 18 lowest reported temperatures of growth, against 47 K for guessing, and by 267 K (50%; +255 K) in 8 of decomposition, or 126 K (24%; +37 K) with graphite, against 86 K. Temperatures outside 50 to 650 °C count as those ends, and without graphite 9 of the 15 precursors didn't decompose below 650 °C. Most of the processes that grew the metal burn the ligands of Ru, Rh or Ir, and none confirms the model's growth from a chloride, or of a silicide or an aluminide. The model also missed our pass mark on published processes for Co, Cu, Ni, Pt, W and four nitrides, with no silicide or aluminide among them. They were listed beforehand, but the model was then changed after runs on closely related cycles, and a few weren't calculated. In rev-vdW-DF2 it grew the metal in 13 of 15 that did (7 if every adsorbate crowds every other, and 4 in RPBE), though two of those were only a Cu precursor's own decomposition. The count stayed at 13 until more of nitrogen's steps were added, which made it 14, but that came after these results had been seen, so the gain is no test. It grew the metal in just 2 of 12 more that had been set aside as poorer tests. It grew a conducting nitride in 2 of 10 that did, and only from 450 °C. Of 28 that gave an oxide, another nitride or nothing, it wrongly grew the conductor in 11 (4 with that crowding), and nothing in 14. With O₂ or O₃ as the only co-reactant, all 12 processes of Co, Cu, Ni and W really gave oxides, but it gave the metal in 7. It was off by a mean 122 K (23% of the absolute temperature; +89 K with its sign) in 11 lowest reported temperatures of growth, most of all on the nitrides, against 79 K for guessing their median. In 11 temperatures of decomposition, many only bounds and none on Cu or Ni, it was off by 264 K (51%; +264 K), or 135 K (26%; +84 K) with graphite, against 66 K. Those figures count as 650 °C the 2 that didn't grow below that, and the 7 that didn't decompose (1 with graphite)."], "members": [{"member": "Ir(100)", "note": "No temperature can be given in RPBE. The precursor's carbon has no sink in the model's main runs, so any that stays shuts the face, and limits the growth by assumption. A lack of deposition by the precursor alone, or a window's upper end, is therefore no sign that it's stable. In the other limit, if its carbon can also become graphite with no barrier, which may be too easy, the precursor alone first goes on depositing at 300 °C in rev-vdW-DF2. Only bare C atoms and chains become graphite, so any other fragments can jam the face, and delay that by over 100 K.", "rev-vdW-DF2": 573.0, "r²SCAN+rVV10": 623.0, "optB88-vdW": 573.0}, {"member": "Ir(111)", "note": "No temperature can be given in RPBE. The precursor's carbon has no sink in the model's main runs, so any that stays shuts the face, and limits the growth by assumption. A lack of deposition by the precursor alone, or a window's upper end, is therefore no sign that it's stable. In the other limit, if its carbon can also become graphite with no barrier, which may be too easy, the precursor alone first goes on depositing at 350 °C in rev-vdW-DF2. Only bare C atoms and chains become graphite, so any other fragments can jam the face, and delay that by over 100 K.", "rev-vdW-DF2": 623.0, "r²SCAN+rVV10": 673.0, "optB88-vdW": 623.0}, {"member": "Ir(211)", "note": "Perhaps lower in rev-vdW-DF2 and optB88-vdW. At 525 to 575 °C in rev-vdW-DF2 the deposit rises in step with the precursor's dose, though the precursor alone deposits almost nothing. That run has only the shared steps, and may crowd the precursor's own O, N or Si differently, so either result may be false. In the model all sites are alike, and each fragment and top has the best place that was found, so on this face every site can act as the step's edge, and the terraces have no paths of their own. As the precursor lands, a ligand already lets go of much of its hold on the metal, so its binding includes that, and its first barriers aren't those of the whole molecule. Whether a search finds such a form is partly chance, and can make similar precursors' binding differ by over 2 eV. The precursor's carbon has no sink in the model's main runs, so any that stays shuts the face, and limits the growth by assumption. A lack of deposition by the precursor alone, or a window's upper end, is therefore no sign that it's stable. In the other limit, if its carbon can also become graphite with no barrier, which may be too easy, the precursor alone first goes on depositing at 50 °C in rev-vdW-DF2. Only bare C atoms and chains become graphite, so any other fragments can jam the face, and delay that by over 100 K.", "rev-vdW-DF2": 323.0, "r²SCAN+rVV10": 748.0, "optB88-vdW": 323.0, "RPBE": 398.0}], "agreement": {"margin": 25.0, "all methods but RPBE": {"on_each_member's_sign": {"agree": 3, "disagree": 0}, "on_each_pair's_order": {"agree": 1, "disagree": 2}}, "all methods": {"on_each_member's_sign": {"agree": 3, "disagree": 0}, "on_each_pair's_order": {"agree": 1, "disagree": 2}}, "r²SCAN+rVV10 against rev-vdW-DF2": {"on_each_member's_sign": {"agree": 3, "disagree": 0}, "on_each_pair's_order": {"agree": 1, "disagree": 2}, "mean_difference": 175.0, "mean_absolute_difference_as_percent_of_the_mean_size": 34.6, "mean_absolute_difference_in_changes_between_members_as_percent_of_their_mean_size": 125.0}, "optB88-vdW against rev-vdW-DF2": {"on_each_member's_sign": {"agree": 3, "disagree": 0}, "on_each_pair's_order": {"agree": 3, "disagree": 0}, "mean_difference": 0.0, "mean_absolute_difference_as_percent_of_the_mean_size": 0.0, "mean_absolute_difference_in_changes_between_members_as_percent_of_their_mean_size": 0.0}}}, {"quantity": "the width of the film's window of self-limited growth up to 400 °C, in K (25 for each temperature in it)", "methods_and_checks": ["Our own mean-field simulations of thermal ALD on one face of the film, every 25 °C from 50 to 650 °C, with rate constants from plane-wave DFT: rev-vdW-DF2's structures and vibrations, and each functional's single points. Doses are 10 Pa of the precursor for 2 s and 100 Pa of each co-reactant for 10 s. optB88-vdW is close kin to rev-vdW-DF2, and RPBE has no dispersion, which can give a molecule a false barrier to landing. The model has only the film's own surface and buries free carbon only where a quantity says so, so it can miss the decomposition that ends a real window. It assumes that by-products never return, so that an uphill cycle can run, that a dose of Si or B limits itself, and that just one layer of a compound film can react in a cycle, and mixes freely. It also assumes that H and a co-reactant's own species don't crowd the precursor's, though in DFT's layers they do. Many windows rest on that, so a note gives rev-vdW-DF2's value with shared crowding where it differs. Each cycle has its own list of steps, whose choice can change a carbon-bearing precursor's growth hundreds of times, and decide whether there is any. A full layer can jam, since a step's products need their whole size in it, which can give a false lack of growth. Growth can be very sensitive to those sizes: making one residue 7% smaller cut one cycle's a hundredfold, and giving fragments that differ only in H their own sizes, in place of one, moved some onsets by over 200 K, in several functionals alike. Growth counts as the film's where it's near its composition, the precursor doesn't go on depositing with its residues, and no one foreign solid stays favoured, with over one atom a nm² of its foreign elements on the face, through all the doses (in unlimited growth, the precursor's) of the last cycle, or of most of the last ones where they swing. One usually is after some dose, so a real film may be impure. Growth doesn't count as self-limited where a longer dose of the precursor, or of a co-reactant with Al or Zn, was found to raise the deposit steeply, to several layers. All four functionals put every checked deposition from a halide, a carbonyl or RuO4 too far uphill, by about half of its enthalpy's mean size, so a lack of growth, or etching, may be false even where they agree. This model missed our pass mark against published processes (70% of each outcome right, and temperatures within 50 K, better than guessing their median and 75% in order). So did an earlier version, whose cases guided its changes. It ran at its own doses, on flat faces, and is fitted to no case, but wasn't built blind to any. Growth counted, self-limited or not, at any temperature that the paper tried, unless one foreign solid stayed favoured. The figures are rev-vdW-DF2's. Its new cases are too few for a pass. Of 6 processes that grew the metal, it grew it in 3, but all of those are just old cases with one more dose. In 6 that grew an oxide or a nitride, it grew no metal, but nothing else either. For 7 precursors, its temperatures of decomposition were a mean 219 K from the published ones (42% of the absolute temperature; +162 K with its sign), or 120 K (23%; +40 K) if their carbon can become graphite, against 85 K for guessing their median. Many of the published ones are only upper bounds, and one is disputed. On the old cases, which are no test of the changes, it grew the metal in 19 of the 24 that did (RPBE in 4, and rev-vdW-DF2 in 2 if every adsorbate crowds every other), and wrongly in 3 of the 11 that didn't. It was off by 78 K (16%; +58 K) in 18 lowest reported temperatures of growth, against 47 K for guessing, and by 267 K (50%; +255 K) in 8 of decomposition, or 126 K (24%; +37 K) with graphite, against 86 K. Temperatures outside 50 to 650 °C count as those ends, and without graphite 9 of the 15 precursors didn't decompose below 650 °C. Most of the processes that grew the metal burn the ligands of Ru, Rh or Ir, and none confirms the model's growth from a chloride, or of a silicide or an aluminide. The model also missed our pass mark on published processes for Co, Cu, Ni, Pt, W and four nitrides, with no silicide or aluminide among them. They were listed beforehand, but the model was then changed after runs on closely related cycles, and a few weren't calculated. In rev-vdW-DF2 it grew the metal in 13 of 15 that did (7 if every adsorbate crowds every other, and 4 in RPBE), though two of those were only a Cu precursor's own decomposition. The count stayed at 13 until more of nitrogen's steps were added, which made it 14, but that came after these results had been seen, so the gain is no test. It grew the metal in just 2 of 12 more that had been set aside as poorer tests. It grew a conducting nitride in 2 of 10 that did, and only from 450 °C. Of 28 that gave an oxide, another nitride or nothing, it wrongly grew the conductor in 11 (4 with that crowding), and nothing in 14. With O₂ or O₃ as the only co-reactant, all 12 processes of Co, Cu, Ni and W really gave oxides, but it gave the metal in 7. It was off by a mean 122 K (23% of the absolute temperature; +89 K with its sign) in 11 lowest reported temperatures of growth, most of all on the nitrides, against 79 K for guessing their median. In 11 temperatures of decomposition, many only bounds and none on Cu or Ni, it was off by 264 K (51%; +264 K), or 135 K (26%; +84 K) with graphite, against 66 K. Those figures count as 650 °C the 2 that didn't grow below that, and the 7 that didn't decompose (1 with graphite)."], "members": [{"member": "Ir(100)", "note": "With shared crowding, 0 K. The precursor's own deposition leaves 0 K of rev-vdW-DF2's window if its carbon can also become graphite with no barrier. At 375 °C rev-vdW-DF2 favours solid C after Ir(EtCp)(chd), by 0.78 eV an atom. The model keeps such atoms on top, for another dose to remove, so a real film may be less pure, or that solid. The precursor's carbon has no sink in the model's main runs, so any that stays shuts the face, and limits the growth by assumption. A lack of deposition by the precursor alone, or a window's upper end, is therefore no sign that it's stable. In the other limit, if its carbon can also become graphite with no barrier, which may be too easy, the precursor alone first goes on depositing at 300 °C in rev-vdW-DF2. Only bare C atoms and chains become graphite, so any other fragments can jam the face, and delay that by over 100 K. At 325 °C in r²SCAN+rVV10; 300 to 325 °C in optB88-vdW the cycles don't settle, but swing, and their mean is given. Such swings need the model's uniform layer, and may not be real.", "rev-vdW-DF2": 100.0, "r²SCAN+rVV10": 75.0, "optB88-vdW": 100.0, "RPBE": 0.0}, {"member": "Ir(111)", "note": "With shared crowding, 0 K. The precursor's own deposition leaves 0 K of rev-vdW-DF2's window if its carbon can also become graphite with no barrier. At 375 °C rev-vdW-DF2 favours solid C after Ir(EtCp)(chd), by 0.67 eV an atom. The model keeps such atoms on top, for another dose to remove, so a real film may be less pure, or that solid. The precursor's carbon has no sink in the model's main runs, so any that stays shuts the face, and limits the growth by assumption. A lack of deposition by the precursor alone, or a window's upper end, is therefore no sign that it's stable. In the other limit, if its carbon can also become graphite with no barrier, which may be too easy, the precursor alone first goes on depositing at 350 °C in rev-vdW-DF2. Only bare C atoms and chains become graphite, so any other fragments can jam the face, and delay that by over 100 K. Near or below the simulated amounts of NH*, DFT's layers rebuild the face or react, so their saturation is unsure, and a real face may go on reacting.", "rev-vdW-DF2": 75.0, "r²SCAN+rVV10": 25.0, "optB88-vdW": 50.0, "RPBE": 0.0}, {"member": "Ir(211)", "note": "With shared crowding, 0 K. The precursor's own deposition leaves 25 K of rev-vdW-DF2's window if its carbon can also become graphite with no barrier. At 400 °C rev-vdW-DF2 favours solid C after Ir(EtCp)(chd), by 0.82 eV an atom. The model keeps such atoms on top, for another dose to remove, so a real film may be less pure, or that solid. At 525 to 575 °C in rev-vdW-DF2 the deposit rises in step with the precursor's dose, though the precursor alone deposits almost nothing. That run has only the shared steps, and may crowd the precursor's own O, N or Si differently, so either result may be false. In the model all sites are alike, and each fragment and top has the best place that was found, so on this face every site can act as the step's edge, and the terraces have no paths of their own. As the precursor lands, a ligand already lets go of much of its hold on the metal, so its binding includes that, and its first barriers aren't those of the whole molecule. Whether a search finds such a form is partly chance, and can make similar precursors' binding differ by over 2 eV. The precursor's carbon has no sink in the model's main runs, so any that stays shuts the face, and limits the growth by assumption. A lack of deposition by the precursor alone, or a window's upper end, is therefore no sign that it's stable. In the other limit, if its carbon can also become graphite with no barrier, which may be too easy, the precursor alone first goes on depositing at 50 °C in rev-vdW-DF2. Only bare C atoms and chains become graphite, so any other fragments can jam the face, and delay that by over 100 K. Growth counts as self-limited at 200 to 500 °C in rev-vdW-DF2; 150 to 400 °C in optB88-vdW; 325 to 350 and 475 to 650 °C in RPBE, though it's unlimited at a lower temperature. Only thresholds tell the two apart, so it may still rise in step with the dose.", "rev-vdW-DF2": 50.0, "r²SCAN+rVV10": 25.0, "optB88-vdW": 25.0, "RPBE": 50.0}], "agreement": {"margin": 25.0, "all methods but RPBE": {"on_each_member's_sign": {"agree": 1, "disagree": 0, "too_close_to_tell": 2}, "on_each_pair's_order": {"agree": 1, "disagree": 0, "too_close_to_tell": 2}}, "all methods": {"on_each_member's_sign": {"agree": 0, "disagree": 0, "too_close_to_tell": 3}, "on_each_pair's_order": {"agree": 0, "disagree": 1, "too_close_to_tell": 2}}, "r²SCAN+rVV10 against rev-vdW-DF2": {"on_each_member's_sign": {"agree": 1, "disagree": 0, "too_close_to_tell": 2}, "on_each_pair's_order": {"agree": 1, "disagree": 0, "too_close_to_tell": 2}, "mean_difference": -33.3, "mean_absolute_difference_as_percent_of_the_mean_size": 44.4, "mean_absolute_difference_in_changes_between_members_as_percent_of_their_mean_size": 50.0}, "optB88-vdW against rev-vdW-DF2": {"on_each_member's_sign": {"agree": 2, "disagree": 0, "too_close_to_tell": 1}, "on_each_pair's_order": {"agree": 1, "disagree": 0, "too_close_to_tell": 2}, "mean_difference": -16.7, "mean_absolute_difference_as_percent_of_the_mean_size": 22.2, "mean_absolute_difference_in_changes_between_members_as_percent_of_their_mean_size": 50.0}, "RPBE against rev-vdW-DF2": {"on_each_member's_sign": {"agree": 1, "disagree": 0, "too_close_to_tell": 2}, "on_each_pair's_order": {"agree": 0, "disagree": 1, "too_close_to_tell": 2}, "mean_difference": -58.3, "mean_absolute_difference_as_percent_of_the_mean_size": 77.8, "mean_absolute_difference_in_changes_between_members_as_percent_of_their_mean_size": 200.0}}}]}